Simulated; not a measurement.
{"reaction": "Hf(CH3)2Cp2 + Si(CH3)(OSiH3)3 → Hf(CH3)3Cp + Si(OSiH3)3(cyclo[CHCHCHCHCH])", "site": "Si(CH3)(OSiH3)3 stands for a methyl. The surface is a low-k SiOCH.", "what": "Exchange. It breaks Hf–C and Si–C, and makes Hf–C and Si–C.", "abbreviations": {"Cp": "cyclopentadienyl, C5H5"}, "about": "In area-selective deposition, unwanted growth often starts at a few sites or flaws of the surface that should stay bare. This is one first reaction at such a site, of a precursor, a fragment of one, an inhibitor, a co-reactant or a by-product. The second reactant is a small molecule that stands for one site of a surface, and its other groups only cap the bonds that would go on into the solid. It's free in the gas, so it lacks the solid's stiffness, crowding and neighbouring sites, and a cap that bends round and binds can set a value or a trend. Each molecule is taken as a monomer, though some dimerise, as many of Al's do. The entropies and rates are those of two free molecules, so they don't give a chance of sticking to a surface. The reaction was listed by rule, so the same pair may react faster in another way, and its molecules may never have been made. A complex may be held by a cap, and needn't be the lowest. Formulas show which atoms were joined at the start, and no multiple bonds.", "method": {"program": "PySCF 2.15.1, in Gaussian basis sets with density fitting. Elements beyond Kr have scalar-relativistic core potentials, and lighter ones no relativity.", "search": "The learned potential OrbMol-v2 searched each molecule's shapes, conformers and spins. It sought the path from random guesses with the bonds half made, and by drawing the free molecules together, and followed each saddle down on both sides. Isomers of one complex are taken to interconvert freely.", "structures": "The lowest few forms of each molecule and the lowest path's saddles were relaxed in ωB97X-D3(BJ), in def2-TZVP with def2-SVP on C and H. So were that path's intermediates, and the reactants' complex and the deepest one where the potential binds them by over 34 kJ/mol, in one whole spin. That functional also gave the harmonic vibrations (by finite differences), the dipoles, the Mayer bond orders and the Hirshfeld charges, whose free atoms are spherical, spin-restricted Hartree–Fock ones.", "energies": "Single points on those structures in def2-TZVPD, with no counterpoise correction. ωB97M-V is the main method, and each molecule has the spin that is lowest in it. Open shells are unrestricted, and so is a singlet saddle, pair's complex or molecule with a partly filled d shell, where ωB97X-D3(BJ) finds that lower. Those states were tested for stability only in that functional, from which the others start. The d⁰ molecules of Cr, Ru and Os were tested too, unless a doubt says otherwise, but are taken as open shells only where all four functionals prefer that by 8 kJ/mol or more, since exact exchange favours it. Other singlet molecules are restricted and untested. r²SCAN has no exact exchange, and usually puts barriers too low. Spin–orbit coupling is left out, but for the levels of free O, OH and halogen atoms, which are from separate first-order PBE0 runs in our DFT code.", "thermal_terms": "Ideal gases at 1 bar, of rigid rotors with unscaled harmonic vibrations, each in one conformer. The entropy of modes under about 100 cm⁻¹ is damped by Grimme's formula. All the methods share these terms."}, "known_errors": ["Against measurements on small molecules, ωB97M-V missed three of our five marks. Its reaction enthalpies are off by 7 kJ/mol on average (8%) in 27 cases with no transition metal, which passed, and by 20 (24%) in 14 with one, which missed. Its 16 rates of abstraction are off threefold on average, which passed. Its 12 other rates are off twentyfold, and their changes between like cases by 106%, which missed. The worst are its only two of transition metals: Ti(NMe2)4 with NH3 is ten million times too slow, for no known reason, and Fe(CO)4 with H2, which changes spin, 20,000 times too fast. Its 20 activation energies are off by 7 kJ/mol (42%), which missed. In that order CCSD(T), which lacks that Ti case, is off by 6%, 16%, elevenfold, eightfold and 21%. Four more cases have no calculated rate. Nearly all the rates are of silanes and germanes, and none is of Mo, W, Ru, Rh or Ir, nor of an exchange between centres, a silylation, an addition to an oxo or a transfer of O.", "In 47 random cases with a rate, most of them small, a separate search from other random starts gave one over ten times higher in 1 (2%), by 300,000 times, and over ten times lower in 2.", "DFT refines only the potential's lowest saddle for a stage, unless that fails. ", "No site's model was checked against a measurement on a surface. So a small difference between two sites may be chance."], "molecules": {"Hf(CH3)2Cp2": {"spin": "singlet", "reacting_bonds": ["Hf–C 2.50 Å, order 0.35; summed over that group's 5 donor atoms, 1.67"], "charges_e": ["Hf +0.53"], "dipole_D": 1.9, "symmetry_number": 2}, "Si(CH3)(OSiH3)3": {"spin": "singlet", "reacting_bonds": ["Si–C 1.84 Å, order 1.22"], "charges_e": ["Si +0.57"], "dipole_D": 0.15, "symmetry_number": 3}, "Hf(CH3)3Cp": {"spin": "singlet", "reacting_bonds": ["Hf–C 2.23 Å, order 1.01"], "charges_e": ["Hf +0.66"], "dipole_D": 1.34, "symmetry_number": 1}, "Si(OSiH3)3(cyclo[CHCHCHCHCH])": {"spin": "singlet", "reacting_bonds": ["Si–C 1.87 Å, order 0.98"], "charges_e": ["Si +0.56"], "dipole_D": 0.71, "symmetry_number": 1}}, "reaction_enthalpy_at_298_K_kJ_mol": {"ωB97M-V": 182.1, "PW6B95-D3(BJ)": 192.6, "PBE0-D3(BJ)": 177.1, "r²SCAN-D4": 174.4, "range": "18.2 kJ/mol, 10% of their mean size", "signs": "agree"}, "of_which_zero_point_kJ_mol": -15.8, "reaction_entropy_at_298_K_J_mol_K": 53.3, "ωB97M-V_reaction_free_energy_at_1_bar_kJ_mol": {"100 °C": 162.9, "200 °C": 158.4, "300 °C": 153.9, "400 °C": 149.5}, "paths": [{"whole_spin": "singlet", "tries": 200, "path": "The lowest found, which DFT didn't confirm whole, so it has no rate. A lower one may exist.", "stages": [{"saddle_between": "an intermediate that of the reacting bonds has only the old Si–C and the new Si–C and the products' complex, by descents in DFT", "imaginary_mode_cm-1": "176i", "enthalpy_over_the_free_reactants_at_298_K_kJ_mol": {"ωB97M-V": 253.3, "PW6B95-D3(BJ)": 252.2, "PBE0-D3(BJ)": 256.0, "r²SCAN-D4": 262.5, "range": "10.3 kJ/mol, 4% of their mean size", "signs": "agree"}, "of_which_zero_point_kJ_mol": 1.9, "entropy_at_298_K_J_mol_K": -217.6, "parting": ["Hf–C 3.47 Å, order 0.09; summed over that group's 5 donor atoms, 0.15", "Si–C 2.51 Å, order 0.40"], "forming": ["Hf–C 2.33 Å, order 0.75", "Si–C 1.89 Å, order 0.98"], "other_bonds_between_the_two": ["Hf–H 2.38 Å, order 0.12", "Hf–O 2.30 Å, order 0.27"], "charge_on_the_first_reactants_atoms_e": 0.1, "structure_Å": "Hf 0.00 0.00 0.00; C 0.09 -1.45 1.71; H -0.94 -1.44 2.12; H 0.76 -1.21 2.55; H 0.29 -2.49 1.39; C -2.15 -0.48 -0.52; H -2.47 0.14 -1.39; H -2.26 -1.53 -0.82; H -2.87 -0.29 0.29; C -0.39 1.46 -3.39; H -1.26 2.09 -3.19; C -0.39 0.30 -4.27; H -1.26 -0.09 -4.80; C 0.86 -0.23 -4.30; H 1.18 -1.12 -4.85; C 1.76 0.57 -3.42; H 2.64 0.95 -3.95; C 0.87 1.66 -2.92; H 1.22 2.50 -2.31; C -0.49 1.49 2.05; H -0.84 1.01 2.97; C 0.86 1.70 1.70; H 1.73 1.43 2.29; C 0.89 2.32 0.42; H 1.79 2.62 -0.11; C -0.45 2.47 -0.01; H -0.78 2.92 -0.95; C -1.30 1.96 1.00; H -2.39 1.93 0.96; C 0.41 -1.53 -1.71; H 0.18 -2.22 -0.86; H 1.17 -2.11 -2.25; H -0.47 -1.53 -2.35; Si 2.58 -0.29 -1.95; O 3.87 0.77 -1.86; Si 4.70 1.77 -0.88; H 4.22 1.67 0.52; H 4.51 3.18 -1.33; H 6.15 1.44 -0.92; O 2.27 -0.29 -0.27; Si 3.24 -1.11 0.81; H 3.13 -0.46 2.13; H 2.83 -2.53 0.87; H 4.64 -1.03 0.33; O 3.32 -1.71 -2.32; Si 4.82 -1.94 -2.96; H 4.92 -3.38 -3.30; H 5.88 -1.58 -1.99; H 4.98 -1.13 -4.20"}]}], "doubts": ["Some of these results are doubtful; see the notes after them."], "notes_on_the_results": {"doubts": ["In DFT the singlet path stops at an intermediate, and the rest of the way wasn't followed, so a higher saddle may have been missed."]}, "run_times": ["search over shapes, conformers and spins, with the learned potential OrbMol-v2, 2 runs (26 to 29 atoms): 172 to 193 s each on 16 vCPUs (AMD EPYC).", "ωB97X-D3(BJ) relaxations and vibrations, and single points in four functionals, in PySCF, 2 runs (23 to 29 atoms): 1,093 to 4,411 s each on 8 vCPUs (AMD EPYC).", "search over shapes, conformers and spins, with the learned potential OrbMol-v2, 2 runs (20 to 23 atoms): 109 to 111 s each on 4 vCPUs (AMD EPYC).", "ωB97X-D3(BJ) relaxations and vibrations, and single points in four functionals, in PySCF, 2 runs (20 to 26 atoms): 697 to 2,479 s each on 16 vCPUs (AMD EPYC).", "search for a reaction's path, with the learned potential OrbMol-v2 (49 atoms): 5,504 s on 16 vCPUs (AMD EPYC).", "ωB97X-D3(BJ) saddle search and vibrations, and single points in four functionals, in PySCF (49 atoms): 45,584 s on 32 vCPUs (AMD EPYC).", "search for a reaction's path, with the learned potential OrbMol-v2 (49 atoms): 3,809 s on 32 vCPUs (AMD EPYC)."]}